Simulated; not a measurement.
{"property": "energy of slip along a plane", "host": "GaSb", "host_structure": "zinc-blende", "slip": "slip by 1/6[1 1 -2] on (1 1 1), in the glide set", "condition": "2×10²⁰ free electrons per cm³", "series": ["The slip by 1/6[1 1 -2] on (1 1 1), in the glide set in zinc-blende GaSb, by free carriers"], "definition": "It's the generalised stacking-fault energy: the excess over the perfect crystal, for each unit of area, as the crystal above a plane slips on that below. Its highest value is the unstable fault energy, and isn't a dislocation's Peierls barrier. On the straight path the atoms and the cell relax only along the normal. No atom relaxes along the vector, and the plane keeps its smallest cell, so a lower route may exist. The carriers have a uniform background of opposite charge in place of dopants, in the neutral crystal's lattice. The smearing weakens their binding, and a deep level can draw only on the carriers of this short cell.", "method": "r²SCAN, with plane waves and PAW, in a leaning periodic cell of 12 atoms with no vacuum, and one slip plane in its 21 Å. The learned potential PET-MAD mapped 99 shifts, up to 0.9 Å to either side of the straight path, in the unstrained neutral crystal. It found no route over 4% lower, and r²SCAN's top fell by under 2% when it was shaken and freed sideways. The plane waves faded out smoothly about a cutoff of 360 eV, with Gaussian smearing of 0.1 eV, and energies are taken to zero width. It was relaxed on 9×9×1 k-points, and its energy is on 19×19×2. The DFT code's search for lower electronic states ran on each final structure, and included magnetic ones. HSE06, PBEsol and LDA repeated the highest points and the end as single points on r²SCAN's structures, at 300, 300 and 300 eV. The structures were scaled by 0.997 for PBEsol and 0.986 for LDA, which brings the pure host to that functional's own volume. HSE06 took the coarser mesh, and its energies add r²SCAN's change from that to the finer one. There is no spin–orbit coupling, and no vibration or temperature. Neighbours are listed out to 3.24 Å, or to 1.22 times the nearest one's distance if that is more.", "known_errors": "The energy of slip hasn't been checked against measurements. Cells half as long again moved six curves' tops by 0.3% on average. A search on a wider grid, with about four times the points, found no lower unbroken path for any of 20 curves drawn at random. The effect of strain or of carriers hasn't been checked against measurements.", "doubts": ["Some of these results are doubtful; see the notes after them."], "geometry_r2SCAN": {"vector_in_the_printed_cells_ang": [2.168, 1.252, 0.0], "its_length_ang": 2.504, "gap_between_the_atomic_planes_ang": 0.885}, "straight_path": {"highest_energy_mJ_per_m2": {"r2SCAN": 1126, "HSE06": 1149, "PBEsol": 1074, "LDA": 1128}, "agreement": "The methods agree on the sign. They span 75, or 7% of their mean size.", "its_share_of_the_vector": 0.5, "steepest_slope_r2SCAN_GPa": 14.94, "curve_r2SCAN": {"share_of_the_vector": [0.1, 0.2, 0.3, 0.4, 0.5, 0.6, 0.7, 0.8, 0.9, 1.0], "energy_mJ_per_m2": [184, 544, 864, 1059, 1126, 1074, 892, 582, 231, 50.8], "restoring_stress_GPa": [12.76, 14.64, 10.5, 5.13, 0.29, -4.57, -10.03, -14.2, -12.52, 0.0], "expansion_along_the_normal_ang": [0.03, 0.13, 0.24, 0.32, 0.36, 0.32, 0.23, 0.14, 0.06, 0.02], "shortest_distance_across_the_plane_ang": ["Sb–Ga 2.57", "Sb–Ga 2.53", "Sb–Ga 2.51", "Sb–Ga 2.52", "Sb–Ga 2.52", "Sb–Ga 2.52", "Sb–Ga 2.52", "Sb–Ga 2.53", "Sb–Ga 2.57", "Sb–Ga 2.66"]}, "at_the_highest_point_r2SCAN": {"on_the_coarser_mesh_mJ_per_m2": 1118, "nearest_inequivalent_atoms": [{"element": "Sb", "height_ang": -4.16, "neighbours_ang": "3 Ga at 2.654, 1 Ga at 2.660", "bader_charge_e": -0.36}, {"element": "Ga", "height_ang": -3.28, "neighbours_ang": "1 Sb at 2.636, 3 Sb at 2.654", "bader_charge_e": 0.4}, {"element": "Sb", "height_ang": -0.64, "neighbours_ang": "2 Ga at 2.521, 1 Ga at 2.636", "bader_charge_e": -0.45}, {"element": "Ga", "height_ang": 0.64, "neighbours_ang": "2 Sb at 2.521, 1 Sb at 2.628", "bader_charge_e": 0.37}, {"element": "Sb", "height_ang": 3.27, "neighbours_ang": "1 Ga at 2.628, 3 Ga at 2.655", "bader_charge_e": -0.37}, {"element": "Ga", "height_ang": 4.15, "neighbours_ang": "4 Sb at 2.655", "bader_charge_e": 0.38}], "cell_ang": [[4.336, 0.0, 0.0], [2.168, 3.755, 0.0], [1.084, 0.626, 21.6]], "atoms_ang": ["Ga 2.168 1.252 0.336", "Sb 2.168 1.252 2.993", "Ga 4.336 2.504 3.881", "Sb 4.336 2.504 6.540", "Ga 6.504 3.755 7.420", "Sb 6.504 3.755 10.056", "Ga 3.252 1.878 11.341", "Sb 3.252 1.878 13.970", "Ga 5.420 3.129 14.853", "Sb 5.420 3.129 17.508", "Ga 1.084 0.626 18.394", "Sb 1.084 0.626 21.049"]}}, "energy_at_the_straight_path's_end_mJ_per_m2": {"r2SCAN": 50.8, "HSE06": 44.9, "PBEsol": 48.3, "LDA": 50.0}, "perfect_crystal_r2SCAN": {"space_group": "F-43m (216)", "unstrained_cell_to_which_the_indices_refer": {"a_ang": 6.132, "b_ang": 6.132, "c_ang": 6.132, "alpha": 90.0, "beta": 90.0, "gamma": 90.0}, "bulk_modulus_at_fixed_shape_and_sites_GPa": 54, "unstrained_gap_eV": 0.42, "atoms": [{"element": "Ga", "neighbours_ang": "4 Sb at 2.655", "bader_charge_e": 0.37}, {"element": "Sb", "neighbours_ang": "4 Ga at 2.655", "bader_charge_e": -0.38}]}, "notes_on_the_results": {"doubts": ["In HSE06 the DFT code warned of gap_may_close. That is a numerical caution on a cell with little or no gap, and not a finding."]}, "run_times": ["r²SCAN relaxation of the perfect crystal, in the DFT code (2 atoms): 9 s on 8 vCPUs (AMD EPYC).", "a search of paths of slip on the learned potential PET-MAD (8 atoms): 16 s on 16 vCPUs (AMD EPYC).", "r²SCAN single points of the perfect crystal, in the DFT code (12 atoms): 138 s on 8 vCPUs (AMD EPYC).", "r²SCAN relaxations and single points along a slip, in the DFT code, 2 runs (12 atoms): 338 to 616 s each on 16 vCPUs (AMD EPYC, Intel Xeon).", "HSE06 single points on r²SCAN's structures, in the DFT code (12 atoms): 162 s on 16 vCPUs (Intel Xeon).", "PBEsol search for the perfect crystal's volume, in the DFT code (2 atoms): 5 s on 8 vCPUs (AMD EPYC).", "PBEsol single points on r²SCAN's structures, in the DFT code (12 atoms): 107 s on 16 vCPUs (AMD EPYC 9755).", "LDA search for the perfect crystal's volume, in the DFT code (2 atoms): 4 s on 8 vCPUs (AMD EPYC).", "LDA single points on r²SCAN's structures, in the DFT code (12 atoms): 110 s on 16 vCPUs (AMD EPYC 9755)."]}